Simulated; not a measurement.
{"subject": "Diffusion of Cl along the (10-12)[1-210] symmetric tilt boundary of Ru (hcp)", "series": ["Solutes and the host's own atoms diffusing along the (10-12)[1-210] symmetric tilt boundary of Ru (hcp), in which the moving element changes", "Diffusion of Cl along grain boundaries of Ru (hcp), in which the boundary changes", "Diffusion of Cl along the (10-12)[1-210] symmetric tilt boundary of metals, in which the host changes"], "method": "Plane-wave PAW r²SCAN, at a cutoff of 450 eV, with no spin–orbit coupling, zero-point energy, tunnelling or entropy. The periodic cell has 128 sites and one defect, 8.3 Å from its images. Its size is fixed, as are the atoms at its second boundary, 12.7 Å away. The perfect crystal's cell has 96 sites, and meshes that are about as dense. A learned potential proposed the defect's forms and the hops between them, some of several atoms at once, within about 4.5 Å of the boundary. An optimiser of ours then relaxed on r²SCAN's forces the forms that might be lowest, and the forms and saddles of the lowest routes, aiming at 0.03 eV/Å, on 6 k-points and with a Gaussian smearing of 0.25 eV. Those runs had no spin. It passed by those of the host's hops that the potential, corrected by the case's DFT results, put about 0.3 eV or more under their route's top. Hops in which atoms pass from site to site in a ring round the cell were left out. Each relaxed hop was traced from end to end, in steps that move no atom by more than about 1 Å, so a short one may have no points but its ends and its top. No frequencies were calculated. Each energy is a single point on 36 k-points, with a search for lower electronic states, extrapolated from a smearing of 0.15 eV. There the program solves a few k-points and interpolates to the rest, and the search's trials take a coarser mesh. The other methods are such single points on r²SCAN's deciding structures, on 36 k-points, scaled to their own volume of Ru: PBEsol (390 eV, lengths × 0.9954) and RPBE (390 eV, lengths × 1.0116). Lengths, charges and moments are r²SCAN's. A route is a chain of hops that carries Cl on without end, at least partly along the named direction, and its migration barrier is its highest point over that defect's lowest form. A guest and its vacancy or extra atom travel together, within about half the cell's width, so routes on which they part are left out. Each activation energy counts from the lowest state in its own cell, so where the boundary binds the mover it can have a higher one than the crystal and still carry more. An activation energy adds the cost of forming that defect from the lowest state of Cl in the same cell, with the host's atoms taken from or given to the perfect crystal.", "known_errors": "In random cases without a gap, a second search, twice as hard and on another potential, changed the easiest direction's value by 0.03 eV on average (2% of the mean value), and by over 0.1 eV in 4 of 32, and the other direction's by 0.02 eV on average (1% of the mean value), and by over 0.1 eV in 3 of 32. In tests, mostly of metals' grain boundaries, a new search in a cell of about twice the area changed the easiest direction's value by 0.15 eV on average (8% of the mean value), and by over 0.1 eV in 7 of 12, and the other direction's by 0.13 eV on average (6% of the mean value), and by over 0.1 eV in 3 of 11. One ordered boundary or interface at 0 K isn't a real one, which is more disordered and has many routes.", "lab_check": "This sort missed its lab check, of activation energies in metals. Differences between guests in one metal were off by 0.41 eV, or 148% of their measured size. Differences between metals' self-diffusion were off by 0.50 eV, or 54% of their measured size. Most guests' measurements are of the triple product, which includes segregation, and were compared with the route's top over the guest in the perfect crystal. The median of three of our higher-energy boundaries stood for a polycrystal. Each was taken in its easiest direction, though a real polycrystal needs the harder ones too.", "clean_boundary": {"method": "r²SCAN", "crystal": "hcp", "disorientation_deg": 84.59, "energy_J_m2": 0.97, "excess_volume_A": 0.09, "work_of_separation_J_m2": 5.69, "roomiest_hole_radius_A": 1.89, "roomiest_hole_radius_in_the_bulk_A": 1.89, "repeat_in_coincidence_cells": 1, "found_by": "A search of 2,447 trials on interatomic potentials, ranked by the learned PET-MAD, varied the grains' slide, the boundary's number of atoms and its repeat, at the crystal's composition. r²SCAN relaxed the lowest candidates, and this is the lowest of those that ended soundly, or the simplest that ties with it."}, "in_the_perfect_crystal": [{"defect": "Cl on a site", "searched": {"PET-MAD": {"starts": 5, "forms": 1}, "r²SCAN": {"forms": 1}}, "forms": [{"form": "A", "Cl": {"neighbours_A": {"Ru": [2.31, 2.31, 2.31]}, "next_atom_beyond_those_A": 2.82, "Voronoi_volume_A3": 14.2, "from_the_nearest_Ru_site_A": 0.53, "Bader_charge_e": -0.48}, "over_the_lowest_form_eV": {"r²SCAN": 0.0}}], "lowest_form_over_the_lowest_state_of_Cl_here_eV": {"r²SCAN": 0.0, "PBEsol": 0.0, "RPBE": 0.0}}, {"defect": "Cl in place of Ru, with one Ru vacancy", "searched": {"PET-MAD": {"starts": 40, "forms": 15, "paths": 61}, "r²SCAN": {"forms": 2, "paths": 2, "further_tops_looked_at": 4}}, "forms": [{"form": "A", "Cl": {"neighbours_A": {"Ru": [2.37, 2.37, 2.37, 2.37]}, "next_atom_beyond_those_A": 3.05, "Voronoi_volume_A3": 17.1, "from_the_nearest_Ru_site_A": 1.31, "Bader_charge_e": -0.52}, "emptiest_Ru_site_before_it_was_emptied": {"neighbours_A": {"Ru": [2.64, 2.64, 2.64, 2.64, 2.64, 2.64, 2.7, 2.7, 2.7, 2.7, 2.7, 2.7]}, "next_atom_beyond_those_A": 3.78, "Voronoi_volume_A3": 13.5}, "nearest_atom_to_that_site_now_A": 1.33, "Cl_to_that_A": 1.33, "over_the_lowest_form_eV": {"r²SCAN": 0.0}}, {"form": "B", "Cl": {"neighbours_A": {"Ru": [2.34, 2.34, 2.34, 2.51, 2.96, 2.96, 2.97, 2.97]}, "next_atom_beyond_those_A": 3.54, "Voronoi_volume_A3": 16.9, "from_the_nearest_Ru_site_A": 1.35, "Bader_charge_e": -0.53}, "emptiest_Ru_site_before_it_was_emptied": {"neighbours_A": {"Ru": [2.64, 2.64, 2.64, 2.64, 2.64, 2.64, 2.7, 2.7, 2.7, 2.7, 2.7, 2.7]}, "next_atom_beyond_those_A": 3.78, "Voronoi_volume_A3": 13.5}, "nearest_atom_to_that_site_now_A": 1.35, "Cl_to_that_A": 1.35, "over_the_lowest_form_eV": {"r²SCAN": 0.09}}], "lowest_form_over_the_lowest_state_of_Cl_here_eV": {"r²SCAN": 1.2, "PBEsol": 1.57, "RPBE": 1.21}, "main_hops": [{"hop": 1, "between_forms": ["B", "B"], "atoms_that_move_A": [["Ru", 2.81], ["Cl", 1.24]], "Cl_at_the_top": {"neighbours_A": {"Ru": [2.3, 2.39, 2.39, 2.4, 2.4, 2.79, 2.81, 2.9, 2.9, 2.9, 2.9]}, "next_atom_beyond_those_A": 3.6, "Voronoi_volume_A3": 12.8, "Bader_charge_e": -0.57}, "top_over_its_two_ends_eV": {"r²SCAN": [2.84, 2.84]}, "top_over_the_lowest_form_eV": {"r²SCAN": 2.93}}, {"hop": 2, "between_forms": ["A", "B"], "atoms_that_move_A": [["Ru", 2.73], ["Cl", 1.34]], "Cl_at_the_top": {"neighbours_A": {"Ru": [2.33, 2.4, 2.42, 2.44, 2.46]}, "next_atom_beyond_those_A": 2.76, "Voronoi_volume_A3": 13.5, "Bader_charge_e": -0.55}, "top_over_its_two_ends_eV": {"r²SCAN": [2.97, 2.88]}, "top_over_the_lowest_form_eV": {"r²SCAN": 2.97}}], "lowest_route_in_any_direction": {"hops_in_a_repeat": 3, "repeat_A": 2.7, "highest_hop": 2, "migration_barrier_eV": {"r²SCAN": 2.97, "PBEsol": 2.86, "RPBE": 2.73}}}, {"defect": "Cl as an interstitial, or on a site beside an interstitial Ru atom", "searched": {"PET-MAD": {"starts": 57, "forms": 6, "paths": 45}, "r²SCAN": {"forms": 2, "paths": 1}}, "forms": [{"form": "A", "Cl": {"neighbours_A": {"Ru": [2.11, 2.11, 2.11, 2.18, 2.18, 2.18]}, "next_atom_beyond_those_A": 3.3, "Voronoi_volume_A3": 9.9, "from_the_nearest_Ru_site_A": 1.81, "Bader_charge_e": -0.65}, "over_the_lowest_form_eV": {"r²SCAN": 0.0}}, {"form": "B", "Cl": {"neighbours_A": {"Ru": [2.04, 2.06, 2.06, 2.06]}, "next_atom_beyond_those_A": 2.77, "Voronoi_volume_A3": 11.5, "from_the_nearest_Ru_site_A": 1.51, "Bader_charge_e": -0.51}, "over_the_lowest_form_eV": {"r²SCAN": 0.1}}], "lowest_form_over_the_lowest_state_of_Cl_here_eV": {"r²SCAN": 3.12, "PBEsol": 3.12, "RPBE": 3.0}, "main_hops": [{"hop": 1, "between_forms": ["A", "B"], "atoms_that_move_A": [["Cl", 1.67]], "Cl_at_the_top": {"neighbours_A": {"Ru": [2.03, 2.03, 2.03]}, "next_atom_beyond_those_A": 2.45, "Voronoi_volume_A3": 10.7, "Bader_charge_e": -0.61}, "top_over_its_two_ends_eV": {"r²SCAN": [0.89, 0.79]}, "top_over_the_lowest_form_eV": {"r²SCAN": 0.89}}], "lowest_route_in_any_direction": {"hops_in_a_repeat": 2, "repeat_A": 2.7, "highest_hop": 1, "migration_barrier_eV": {"r²SCAN": 0.89, "PBEsol": 0.96, "RPBE": 0.82}}}], "at_the_boundary": [{"defect": "Cl on a site", "searched": {"PET-MAD": {"starts": 22, "forms": 7}, "r²SCAN": {"forms": 2}}, "forms": [{"form": "A", "Cl": {"height_A": 0.0, "neighbours_A": {"Ru": [2.28, 2.4, 2.4, 2.4, 2.4]}, "next_atom_beyond_those_A": 2.85, "Voronoi_volume_A3": 13.2, "from_the_nearest_Ru_site_A": 0.42, "Bader_charge_e": -0.54}, "over_the_lowest_form_eV": {"r²SCAN": 0.0}}], "lowest_form_over_the_lowest_state_of_Cl_here_eV": {"r²SCAN": 0.0, "PBEsol": 0.0, "RPBE": 0.0}}, {"defect": "Cl in place of Ru, with one Ru vacancy", "searched": {"PET-MAD": {"starts": 122, "forms": 91, "paths": 462}, "r²SCAN": {"forms": 9, "paths": 9, "further_tops_looked_at": 6}}, "forms": [{"form": "A", "Cl": {"height_A": 0.0, "neighbours_A": {"Ru": [2.45, 2.45, 2.45, 2.45]}, "next_atom_beyond_those_A": 2.9, "Voronoi_volume_A3": 17.3, "from_the_nearest_Ru_site_A": 1.03, "Bader_charge_e": -0.52}, "emptiest_Ru_site_before_it_was_emptied": {"height_A": 0.0, "neighbours_A": {"Ru": [2.53, 2.53, 2.53, 2.53, 2.59, 2.64, 2.64, 2.64, 2.64, 2.7, 2.7]}, "next_atom_beyond_those_A": 3.55, "Voronoi_volume_A3": 12.9}, "nearest_atom_to_that_site_now_A": 1.56, "Cl_to_that_A": 1.56, "over_the_lowest_form_eV": {"r²SCAN": 0.0}}, {"form": "B", "Cl": {"height_A": 1.14, "neighbours_A": {"Ru": [2.29, 2.34, 2.38]}, "next_atom_beyond_those_A": 2.72, "Voronoi_volume_A3": 16.7, "from_the_nearest_Ru_site_A": 1.0, "Bader_charge_e": -0.52}, "emptiest_Ru_site_before_it_was_emptied": {"height_A": 0.0, "neighbours_A": {"Ru": [2.53, 2.53, 2.53, 2.53, 2.59, 2.64, 2.64, 2.64, 2.64, 2.7, 2.7]}, "next_atom_beyond_those_A": 3.55, "Voronoi_volume_A3": 12.9}, "nearest_atom_to_that_site_now_A": 1.67, "Cl_to_that_A": 1.67, "over_the_lowest_form_eV": {"r²SCAN": 0.24}}, {"form": "C", "Cl": {"height_A": 2.05, "neighbours_A": {"Ru": [2.21, 2.27, 2.3]}, "next_atom_beyond_those_A": 2.86, "Voronoi_volume_A3": 17.2, "from_the_nearest_Ru_site_A": 1.35, "Bader_charge_e": -0.52}, "emptiest_Ru_site_before_it_was_emptied": {"height_A": 1.95, "neighbours_A": {"Ru": [2.53, 2.53, 2.59, 2.6, 2.6, 2.67, 2.67, 2.7, 2.7, 2.81, 2.93, 2.93]}, "next_atom_beyond_those_A": 3.66, "Voronoi_volume_A3": 13.6}, "nearest_atom_to_that_site_now_A": 1.36, "Cl_to_that_A": 1.36, "over_the_lowest_form_eV": {"r²SCAN": 0.3}}, {"form": "D", "Cl": {"height_A": 2.39, "neighbours_A": {"Ru": [2.34, 2.34, 2.37]}, "next_atom_beyond_those_A": 2.85, "Voronoi_volume_A3": 17.4, "from_the_nearest_Ru_site_A": 1.21, "Bader_charge_e": -0.52}, "emptiest_Ru_site_before_it_was_emptied": {"height_A": 2.92, "neighbours_A": {"Ru": [2.6, 2.6, 2.63, 2.63, 2.63, 2.65, 2.65, 2.7, 2.7, 2.74, 2.74, 2.94]}, "next_atom_beyond_those_A": 3.77, "Voronoi_volume_A3": 13.6}, "nearest_atom_to_that_site_now_A": 1.39, "Cl_to_that_A": 1.39, "over_the_lowest_form_eV": {"r²SCAN": 0.72}}, {"form": "E", "Cl": {"height_A": 3.12, "neighbours_A": {"Ru": [2.27, 2.3, 2.32, 2.45]}, "next_atom_beyond_those_A": 2.83, "Voronoi_volume_A3": 14.7, "from_the_nearest_Ru_site_A": 0.66, "Bader_charge_e": -0.55}, "emptiest_Ru_site_before_it_was_emptied": {"height_A": 2.92, "neighbours_A": {"Ru": [2.6, 2.6, 2.63, 2.63, 2.63, 2.65, 2.65, 2.7, 2.7, 2.74, 2.74, 2.94]}, "next_atom_beyond_those_A": 3.77, "Voronoi_volume_A3": 13.6}, "nearest_atom_to_that_site_now_A": 2.1, "Cl_to_that_A": 2.1, "over_the_lowest_form_eV": {"r²SCAN": 0.72}}], "lowest_form_over_the_lowest_state_of_Cl_here_eV": {"r²SCAN": 0.56, "PBEsol": 0.95, "RPBE": 0.56}, "main_hops": [{"hop": 1, "between_forms": ["one that isn't listed", "B"], "atoms_that_move_A": [["Ru", 2.4], ["Cl", 1.57]], "Cl_at_the_top": {"height_A": 0.02, "neighbours_A": {"Ru": [2.26, 2.29, 2.33, 2.36, 2.42]}, "next_atom_beyond_those_A": 2.82, "Voronoi_volume_A3": 13.3, "Bader_charge_e": -0.57}, "top_over_the_lowest_form_eV": {"r²SCAN": 2.06}}, {"hop": 2, "between_forms": ["B", "C"], "atoms_that_move_A": [["Ru", 2.49], ["Cl", 1.2]], "Cl_at_the_top": {"height_A": 1.38, "neighbours_A": {"Ru": [2.27, 2.35, 2.35, 2.39, 2.54, 2.58, 2.81]}, "next_atom_beyond_those_A": 3.03, "Voronoi_volume_A3": 13.5, "Bader_charge_e": -0.59}, "top_over_its_two_ends_eV": {"r²SCAN": [1.91, 1.85]}, "top_over_the_lowest_form_eV": {"r²SCAN": 2.16}}, {"hop": 3, "between_forms": ["one that isn't listed", "one that isn't listed"], "atoms_that_move_A": [["Ru", 2.57], ["Cl", 1.25]], "Cl_at_the_top": {"height_A": 1.12, "neighbours_A": {"Ru": [2.41, 2.44, 2.44, 2.45, 2.51, 2.56]}, "next_atom_beyond_those_A": 2.82, "Voronoi_volume_A3": 13.6, "Bader_charge_e": -0.57, "moment_muB": 0.01}, "top_over_the_lowest_form_eV": {"r²SCAN": 2.82}}, {"hop": 4, "between_forms": ["E", "D"], "atoms_that_move_A": [["Ru", 2.41], ["Cl", 1.4]], "Cl_at_the_top": {"height_A": 3.07, "neighbours_A": {"Ru": [2.31, 2.39, 2.39, 2.44, 2.45, 2.49]}, "next_atom_beyond_those_A": 2.81, "Voronoi_volume_A3": 13.2, "Bader_charge_e": -0.58}, "top_over_its_two_ends_eV": {"r²SCAN": [2.15, 2.15]}, "top_over_the_lowest_form_eV": {"r²SCAN": 2.87}}], "lowest_route_along_[1-210]": {"hops_in_a_repeat": 6, "repeat_A": {"[1-210]": 2.7, "[10-1-1]": 0.0}, "highest_hop": 2, "migration_barrier_eV": {"r²SCAN": 2.16, "PBEsol": 2.02, "RPBE": 2.01}}, "lowest_route_along_[10-1-1]": {"hops_in_a_repeat": 8, "repeat_A": {"[1-210]": 0.0, "[10-1-1]": 6.33}, "highest_hop": 4, "migration_barrier_eV": {"r²SCAN": 2.87, "PBEsol": 2.68, "RPBE": 2.66}}}, {"defect": "Cl as an interstitial, or on a site beside an interstitial Ru atom", "searched": {"PET-MAD": {"starts": 132, "forms": 46, "paths": 995}, "r²SCAN": {"forms": 13, "paths": 22, "further_tops_looked_at": 49}}, "forms": [{"form": "A", "Cl": {"height_A": 1.02, "neighbours_A": {"Ru": [2.17, 2.17, 2.17, 2.2, 2.49, 2.5]}, "next_atom_beyond_those_A": 3.07, "Voronoi_volume_A3": 11.7, "from_the_nearest_Ru_site_A": 1.7, "Bader_charge_e": -0.58}, "over_the_lowest_form_eV": {"r²SCAN": 0.0}}, {"form": "B", "Cl": {"height_A": 1.18, "neighbours_A": {"Ru": [2.08, 2.11, 2.15, 2.15]}, "next_atom_beyond_those_A": 2.89, "Voronoi_volume_A3": 12.2, "from_the_nearest_Ru_site_A": 1.35, "Bader_charge_e": -0.54}, "over_the_lowest_form_eV": {"r²SCAN": 0.77}}, {"form": "C", "Cl": {"height_A": 1.98, "neighbours_A": {"Ru": [2.08, 2.12, 2.15, 2.15]}, "next_atom_beyond_those_A": 2.85, "Voronoi_volume_A3": 12.0, "from_the_nearest_Ru_site_A": 1.57, "Bader_charge_e": -0.54}, "over_the_lowest_form_eV": {"r²SCAN": 1.11}}], "lowest_form_over_the_lowest_state_of_Cl_here_eV": {"r²SCAN": 1.01, "PBEsol": 1.07, "RPBE": 1.0}, "main_hops": [{"hop": 1, "between_forms": ["B", "A"], "atoms_that_move_A": [["Cl", 1.53]], "Cl_at_the_top": {"height_A": 1.21, "neighbours_A": {"Ru": [2.08, 2.11, 2.14]}, "next_atom_beyond_those_A": 2.41, "Voronoi_volume_A3": 11.9, "Bader_charge_e": -0.58}, "top_over_its_two_ends_eV": {"r²SCAN": [0.26, 1.02]}, "top_over_the_lowest_form_eV": {"r²SCAN": 1.02}}, {"hop": 2, "between_forms": ["C", "A"], "atoms_that_move_A": [["Cl", 2.96], ["Ru", 1.01]], "Cl_at_the_top": {"height_A": 2.01, "neighbours_A": {"Ru": [2.15, 2.17, 2.27, 2.32, 2.39]}, "next_atom_beyond_those_A": 2.79, "Voronoi_volume_A3": 12.7, "Bader_charge_e": -0.57}, "top_over_its_two_ends_eV": {"r²SCAN": [2.55, 3.66]}, "top_over_the_lowest_form_eV": {"r²SCAN": 3.66}}], "lowest_route_along_[1-210]": {"hops_in_a_repeat": 2, "repeat_A": {"[1-210]": 2.7, "[10-1-1]": 0.0}, "highest_hop": 1, "migration_barrier_eV": {"r²SCAN": 1.02, "PBEsol": 1.04, "RPBE": 0.92}}, "lowest_route_along_[10-1-1]": {"hops_in_a_repeat": 3, "repeat_A": {"[1-210]": 2.7, "[10-1-1]": 6.33}, "highest_hop": 2, "migration_barrier_eV": {"r²SCAN": 3.66, "PBEsol": 3.94, "RPBE": 3.41}}}], "result": {"in the perfect crystal": {"carried_in_r²SCAN_by": "Cl as an interstitial, or on a site beside an interstitial Ru atom", "activation_energy_eV": {"r²SCAN": 4.01, "PBEsol": 4.08, "RPBE": 3.82}}, "along [1-210]": {"carried_in_r²SCAN_by": "Cl as an interstitial, or on a site beside an interstitial Ru atom", "activation_energy_eV": {"r²SCAN": 2.03, "PBEsol": 2.11, "RPBE": 1.92}}, "along [10-1-1]": {"carried_in_r²SCAN_by": "Cl in place of Ru, with one Ru vacancy", "activation_energy_eV": {"r²SCAN": 3.43, "PBEsol": 3.64, "RPBE": 3.22}}, "segregation_energy_eV_negative_if_bound": {"r²SCAN": -1.04, "PBEsol": -1.09, "RPBE": -0.91}, "easiest_top_over_the_lowest_state_in_the_perfect_crystal_eV": {"r²SCAN": 0.99, "PBEsol": 1.02, "RPBE": 1.01}, "easiest_direction_less_the_perfect_crystal_eV": {"r²SCAN": -1.98, "PBEsol": -1.96, "RPBE": -1.9}, "agreement": "The methods agree on the sign. In r²SCAN, PBEsol and RPBE the activation energy is lower along the boundary. They span 0.08 eV, or 4% of the largest.", "with_the_segregation_energy_counted": {"about": "That difference plus the segregation energy is the change in the activation energy of the flux of Cl, while it's dilute and in equilibrium with the perfect crystal. A strongly bound one soon fills its sites, and then gains less.", "easiest_direction_less_the_perfect_crystal_eV": {"r²SCAN": -3.01, "PBEsol": -3.05, "RPBE": -2.81}, "agreement": "The methods agree on the sign. In r²SCAN, PBEsol and RPBE that flux has a lower activation energy along the boundary. They span 0.24 eV, or 8% of the largest."}, "log10_rates": {"about": "The common logarithm of (kT/h) exp(−E/kT), per second, with that activation energy as E. The prefactor is assumed, and entropies and correlation are left out, so it may be off by a few powers of ten.", "at_100_C": {"easiest direction": {"r²SCAN": -14.5, "PBEsol": -15.6, "RPBE": -13.0, "spread": 2.6}, "perfect crystal": {"r²SCAN": -41.3, "PBEsol": -42.2, "RPBE": -38.7, "spread": 3.5}}, "at_400_C": {"easiest direction": {"r²SCAN": -2.1, "PBEsol": -2.7, "RPBE": -1.2, "spread": 1.5}, "perfect crystal": {"r²SCAN": -16.9, "PBEsol": -17.4, "RPBE": -15.5, "spread": 1.9}}}}, "structures": {"of": "Cl as an interstitial, or on a site beside an interstitial Ru atom, at the boundary, relaxed in r²SCAN", "cell_A": [[5.4082, 6.3328, 0.0], [-5.4082, 6.3328, 0.0], [0.0, 0.0, 25.3881]], "boundary_at_z_A": 12.69, "symbols": "Ru Ru Ru Ru Ru Ru Ru Ru Ru Ru Ru Ru Ru Ru Ru Ru Ru Ru Ru Ru Ru Ru Ru Ru Ru Ru Ru Ru Ru Ru Ru Ru Ru Ru Ru Ru Ru Ru Ru Ru Ru Ru Ru Ru Ru Ru Ru Ru Ru Ru Ru Ru Ru Ru Ru Ru Ru Ru Ru Ru Ru Ru Ru Ru Ru Ru Ru Ru Ru Ru Ru Ru Ru Ru Ru Ru Ru Ru Ru Ru Ru Ru Ru Ru Ru Ru Ru Ru Ru Ru Ru Ru Ru Ru Ru Ru Ru Ru Ru Ru Ru Ru Ru Ru Ru Ru Ru Ru Ru Ru Ru Ru Ru Ru Ru Ru Ru Ru Ru Ru Ru Ru Ru Ru Ru Ru Ru Ru Cl", "lowest_form_A": [[-2.7, 10.18, 0.0], [-2.7, 7.59, 0.0], [-1.35, 12.03, 1.31], [-1.35, 9.3, 1.95], [-1.35, 9.3, 23.44], [-1.35, 12.03, 24.08], [0.0, 3.85, 0.0], [0.0, 1.26, 0.0], [1.35, 5.7, 1.31], [1.35, 2.97, 1.95], [1.35, 2.97, 23.44], [1.35, 5.7, 24.08], [0.0, 10.18, 0.0], [0.0, 7.59, 0.0], [1.35, 12.03, 1.31], [1.35, 9.3, 1.95], [1.35, 9.3, 23.44], [1.35, 12.03, 24.08], [2.7, 10.18, 0.0], [2.7, 7.59, 0.0], [4.06, 12.03, 1.31], [4.06, 9.3, 1.95], [4.06, 9.3, 23.44], [4.06, 12.03, 24.08], [-2.7, 7.3, 2.9], [-2.7, 11.06, 3.42], [-1.35, 9.06, 4.51], [-1.35, 6.47, 4.99], [-2.7, 10.79, 6.03], [-2.7, 8.18, 6.58], [-1.35, 12.51, 7.6], [-1.36, 9.93, 8.12], [-2.68, 7.89, 9.19], [-2.68, 11.69, 9.62], [-1.34, 9.66, 10.71], [-1.33, 6.94, 11.4], [-2.68, 8.81, 12.7], [-2.49, 11.39, 13.17], [-1.4, 7.07, 14.1], [-1.36, 9.67, 14.73], [-2.7, 11.68, 15.71], [-2.71, 7.93, 16.2], [-1.35, 9.93, 17.28], [-1.34, 12.52, 17.77], [-2.71, 8.2, 18.81], [-2.71, 10.8, 19.35], [-1.35, 6.48, 20.4], [-1.35, 9.07, 20.88], [-2.7, 11.06, 21.96], [-2.7, 7.31, 22.49], [0.0, 0.97, 2.9], [0.0, 4.72, 3.42], [1.35, 2.73, 4.51], [1.35, 0.14, 5.0], [-0.0, 4.46, 6.03], [-0.0, 1.85, 6.58], [1.35, 6.19, 7.59], [1.35, 3.58, 8.07], [-0.02, 1.56, 9.19], [-0.03, 5.36, 9.62], [1.35, 3.15, 10.58], [1.35, 0.61, 11.37], [-0.02, 2.48, 12.7], [-0.21, 5.05, 13.17], [1.35, 0.64, 14.02], [1.35, 3.35, 14.68], [-0.0, 5.35, 15.71], [0.0, 1.6, 16.2], [1.35, 3.61, 17.27], [1.35, 6.2, 17.8], [0.0, 1.87, 18.81], [0.0, 4.47, 19.35], [1.35, 0.15, 20.4], [1.35, 2.74, 20.88], [0.0, 4.73, 21.96], [0.0, 0.98, 22.49], [0.0, 7.31, 2.89], [0.0, 11.06, 3.43], [1.35, 9.07, 4.51], [1.35, 6.48, 4.98], [0.0, 10.79, 6.04], [0.0, 8.19, 6.58], [1.35, 12.5, 7.64], [1.35, 9.93, 8.14], [-0.02, 7.94, 9.2], [-0.02, 11.68, 9.74], [1.35, 9.76, 10.74], [1.36, 7.18, 11.25], [-0.01, 8.84, 12.7], [0.02, 11.43, 12.68], [1.35, 7.06, 14.11], [1.35, 9.69, 14.69], [0.01, 11.7, 15.66], [0.01, 7.93, 16.21], [1.35, 9.94, 17.27], [1.35, 12.52, 17.76], [-0.0, 8.2, 18.82], [0.0, 10.8, 19.35], [1.35, 6.48, 20.4], [1.35, 9.07, 20.88], [0.0, 11.06, 21.96], [-0.0, 7.31, 22.49], [2.7, 7.31, 2.89], [2.7, 11.06, 3.43], [4.06, 9.06, 4.51], [4.06, 6.47, 4.99], [2.7, 10.79, 6.04], [2.7, 8.19, 6.58], [4.05, 12.51, 7.6], [4.06, 9.93, 8.12], [2.73, 7.94, 9.2], [2.73, 11.68, 9.74], [4.04, 9.66, 10.71], [4.04, 6.94, 11.4], [2.72, 8.84, 12.7], [2.69, 11.43, 12.68], [4.11, 7.07, 14.1], [4.06, 9.67, 14.73], [2.7, 11.7, 15.66], [2.7, 7.93, 16.21], [4.06, 9.93, 17.28], [4.05, 12.52, 17.77], [2.71, 8.2, 18.82], [2.7, 10.8, 19.35], [4.06, 6.48, 20.4], [4.06, 9.07, 20.88], [2.7, 11.06, 21.96], [2.71, 7.31, 22.49], [1.35, 5.02, 11.67]], "top_of_the_easiest_route_A": [[-2.7, 10.18, 0.0], [-2.7, 7.59, 0.0], [-1.35, 12.03, 1.31], [-1.35, 9.3, 1.95], [-1.35, 9.3, 23.44], [-1.35, 12.03, 24.08], [0.0, 3.85, 0.0], [0.0, 1.26, 0.0], [1.35, 5.7, 1.31], [1.35, 2.97, 1.95], [1.35, 2.97, 23.44], [1.35, 5.7, 24.08], [0.0, 10.18, 0.0], [0.0, 7.59, 0.0], [1.35, 12.03, 1.31], [1.35, 9.3, 1.95], [1.35, 9.3, 23.44], [1.35, 12.03, 24.08], [2.7, 10.18, 0.0], [2.7, 7.59, 0.0], [4.06, 12.03, 1.31], [4.06, 9.3, 1.95], [4.06, 9.3, 23.44], [4.06, 12.03, 24.08], [-2.7, 7.31, 2.88], [-2.7, 11.06, 3.43], [-1.35, 9.08, 4.5], [-1.35, 6.48, 4.97], [-2.7, 10.81, 6.04], [-2.7, 8.21, 6.57], [-1.35, 12.53, 7.63], [-1.34, 9.95, 8.13], [-2.69, 7.97, 9.18], [-2.71, 11.71, 9.74], [-1.34, 9.76, 10.75], [-2.7, 8.84, 12.71], [-2.71, 11.43, 12.71], [-1.34, 7.04, 14.11], [-1.35, 9.67, 14.7], [-2.71, 11.67, 15.65], [-2.71, 7.92, 16.21], [-1.36, 9.91, 17.27], [-1.36, 12.5, 17.76], [-2.71, 8.18, 18.82], [-2.71, 10.78, 19.35], [-1.36, 6.47, 20.41], [-1.36, 9.06, 20.89], [-2.7, 11.05, 21.96], [-2.71, 7.31, 22.5], [-0.0, 0.98, 2.89], [0.0, 4.73, 3.42], [1.36, 2.74, 4.5], [1.35, 0.15, 4.97], [0.01, 4.47, 6.03], [0.0, 1.88, 6.56], [1.36, 6.2, 7.62], [1.36, 3.61, 8.13], [0.01, 1.61, 9.21], [0.02, 5.38, 9.68], [1.36, 3.38, 10.73], [1.31, 0.74, 11.32], [0.01, 2.49, 12.71], [0.01, 5.07, 12.84], [1.32, 0.72, 14.12], [1.33, 3.34, 14.68], [-0.01, 5.33, 15.66], [0.0, 1.56, 16.21], [1.35, 3.58, 17.27], [1.35, 6.16, 17.76], [-0.0, 1.85, 18.83], [0.0, 4.45, 19.36], [1.35, 0.13, 20.41], [1.35, 2.73, 20.89], [0.0, 4.72, 21.97], [-0.0, 0.97, 22.49], [0.0, 7.31, 2.89], [0.0, 11.06, 3.42], [1.36, 9.07, 4.5], [1.36, 6.49, 4.99], [-0.0, 10.81, 6.03], [0.0, 8.21, 6.56], [1.31, 12.55, 7.55], [1.34, 9.93, 8.09], [0.05, 7.96, 9.18], [0.01, 11.7, 9.73], [1.33, 9.65, 10.68], [1.37, 6.94, 11.4], [0.03, 8.86, 12.72], [-0.0, 11.42, 12.74], [1.35, 6.97, 14.05], [1.34, 9.59, 14.77], [-0.0, 11.66, 15.67], [-0.02, 7.89, 16.21], [1.34, 9.9, 17.31], [1.32, 12.5, 17.81], [-0.0, 8.18, 18.83], [-0.01, 10.78, 19.36], [1.35, 6.47, 20.4], [1.35, 9.06, 20.88], [-0.0, 11.05, 21.97], [0.0, 7.3, 22.49], [2.7, 7.31, 2.9], [2.71, 11.07, 3.42], [4.06, 9.07, 4.51], [4.06, 6.49, 4.99], [2.71, 10.81, 6.02], [2.71, 8.2, 6.58], [4.09, 12.55, 7.56], [4.08, 9.92, 8.09], [2.72, 7.94, 9.22], [2.68, 11.63, 9.41], [4.08, 9.65, 10.67], [4.1, 6.94, 11.39], [2.71, 8.79, 12.71], [2.6, 11.26, 13.44], [4.07, 6.96, 14.03], [4.04, 9.62, 14.74], [2.7, 11.67, 15.84], [2.7, 7.9, 16.2], [4.06, 9.9, 17.3], [4.08, 12.51, 17.82], [2.7, 8.18, 18.82], [2.7, 10.79, 19.37], [4.05, 6.47, 20.4], [4.06, 9.06, 20.88], [2.7, 11.06, 21.97], [2.7, 7.3, 22.49], [-1.18, 7.22, 11.28], [-2.34, 5.43, 11.48]]}, "run_times": ["search for forms and paths on the learned potential PET-MAD, 41 runs (95 to 129 atoms): 2 to 2,558 s each on 8 vCPUs (AMD EPYC, AMD EPYC 9755, Intel Xeon).", "search for forms and paths on the learned potential PET-MAD, 3 runs (127 to 129 atoms): 80 to 2,718 s each on 16 vCPUs (AMD EPYC 9755, Intel Xeon).", "force constants on the learned potential PET-MAD, from which DFT's optimiser starts, 25 runs (127 to 129 atoms): 35 to 234 s each on 8 vCPUs (AMD EPYC, AMD EPYC 9755, Intel Xeon).", "r²SCAN relaxations of forms, paths and saddles in the DFT code, 37 runs (127 to 129 atoms): 11 to 174 s each on one H100.", "r²SCAN single point, with a search for lower electronic states, in the DFT code, 15 runs (127 to 129 atoms): 40 to 57 s each on one H100.", "PBEsol stresses of the perfect crystal, for its lattice, in the DFT code (2 atoms): 13 s on 16 vCPUs (AMD EPYC).", "PBEsol single point, with a search for lower electronic states, in the DFT code, 9 runs (127 to 129 atoms): 19 to 29 s each on one H100.", "RPBE stresses of the perfect crystal, for its lattice, in the DFT code (2 atoms): 13 s on 16 vCPUs (AMD EPYC).", "RPBE single point, with a search for lower electronic states, in the DFT code, 9 runs (127 to 129 atoms): 22 to 31 s each on one H100.", "r²SCAN single point, with a search for lower electronic states, in the DFT code (128 atoms): 682 s on 16 vCPUs (AMD EPYC).", "r²SCAN relaxations of forms, paths and saddles in the DFT code, 9 runs (95 to 97 atoms): 210 to 1,091 s each on 8 vCPUs (AMD EPYC 9755, Intel Xeon 6975P-C).", "r²SCAN single point, with a search for lower electronic states, in the DFT code, 9 runs (95 to 97 atoms): 676 to 1,368 s each on 8 vCPUs (AMD EPYC, AMD EPYC 9755, Intel Xeon).", "PBEsol single point, with a search for lower electronic states, in the DFT code, 7 runs (95 to 97 atoms): 264 to 459 s each on 8 vCPUs (AMD EPYC, AMD EPYC 9755).", "RPBE single point, with a search for lower electronic states, in the DFT code, 7 runs (95 to 97 atoms): 291 to 627 s each on 8 vCPUs (AMD EPYC, AMD EPYC 9755, Intel Xeon)."]}